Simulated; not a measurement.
{"material": "Pm-3m ScAl₃(111) on Cmc2₁ Ge₂ON₂(100)", "family": "metals on semiconductors and insulators", "design": {"substrate": "Ge2ON2", "film": "ScAl3", "fit": 1}, "method": "One abrupt interface between two stoichiometric slabs in vacuum, at 0 K, with the film strained to the substrate. Indices are on the axes of each space group's standard setting. Each crystal was relaxed beforehand in r²SCAN+rVV10 in VASP. The learned potential PET-MAD ranked its faces and endings, and with D3 chose the arrangement, and but for magnetic metals and some other magnets set the film's thinning and inner displacements and each slab's far face, which DFT holds as they are. r²SCAN+rVV10 in our DFT code (PAW, 480 eV, dipole correction) relaxed up to 6 Å on each side of the interface, and the same atoms of each slab alone, for up to three pairs of endings. The values are those of the pair with the highest work of separation less the cost of its two cuts, which is the potential's less what the bare slabs gain in DFT. Band edges are those of the unstrained bulk crystals in HSE06, plus any spin–orbit shift from r²SCAN in VASP, lined up by the atoms' potentials in each slab's middle, and followed to the interface along any field there.", "check_against_measurements": {"summary": "The barriers were compared with published measurements on 249 pairs, whatever face was measured and with a pair's two barriers related by its measured gap, and were 0.45 eV off for electrons and 0.53 for holes (root mean square), with the largest misses on wide gaps. Their differences between two substrates under one metal beat predicting none, though for electrons only narrowly without the gaps of over 5 eV, but those between two metals on one substrate didn't: they were 0.44 eV off against 0.38, though 70% of those measured at 0.2 eV or more had the right sign. The works were compared with those of 62 pairs, mostly from liquid drops on ceramics or glass and then raised by 28% (the median by which the solid metals' calculated surface energies exceed their liquids' measured surface tensions), and were 0.76 J/m² too high on average, most of all on nitrides, SiC and diamond, and their differences were worse than predicting none (1.04 against 0.54 J/m²). The dipole is unchecked. Where two metals' barriers were calculated to differ by 0.65 eV or more, the measured difference was typically a third of that, so a ranking of metals is the calculation's, and may not hold in real contacts. The 25 electron barriers that were calculated at 0.6 eV or less, with 1.5 eV or more for holes, were 0.5 eV too low on average. About a fifth of the library was added after this comparison: most of its magnets, ordered alloys and semimetals, every crystal of over 24 atoms, and those with Pr, Nd or a noble gas. Eleven electron barriers with those metals, seven of them Cr's, were then 0.77 eV off, or 0.43 without Cr on BN, which was 2.2 eV too low. Three more were stopped unfinished.", "properties": {"electron barrier": {"bar": "missed, with an error in a change of substrate of 0.63 eV, against a bar of 0.40 and 1.31 for predicting no change", "least_change_taken_as_resolved": "0.65 eV"}, "hole barrier": {"bar": "missed, with an error in a change of substrate of 0.80 eV, against a bar of 0.40 and 1.71 for predicting no change", "least_change_taken_as_resolved": "0.8 eV"}}, "failed": {"a barrier's change between two metals on one substrate": "an error of 0.44 eV, against a bar of 0.40 and 0.38 for predicting no change", "work of separation": "an error in a change of 1.04 J/m², against a bar of 0.45 and 0.54 for predicting no change"}}, "known_limit": "Against measurements of liquid metals on crystals with a gap, this method's works of separation did worse than predicting no change. They are those of ideal, clean faces, and can be many times the measured ones, above all on diamond, SiC and nitrides.", "warnings": ["Nothing tests how far the two crystals would react in time, or whether this interface could be grown. Other faces, endings or oxygen contents can give very different values."], "caution": "Some of these results are doubtful; see the notes after them.", "substrate": {"formula": "Ge2ON2", "space_group": "Cmc2_1", "lattice_lengths_A": [9.301, 5.747, 5.109], "face": "(100)", "cells_in_the_ending": 1, "outer_planes_before_relaxing": "O, Ge₂N₂ at 1.8 Å, Ge₂N₂ at 2.9 Å (the cut goes through a plane of O₂, and leaves it partly filled, with O)", "on_the_relaxed_bare_face": "each element's outermost atom lies at a depth of 0.0 Å for O, 1.5 Å for Ge and 2.0 Å for N", "hse06_gap_eV": 4.46, "r2scan_rvv10_gap_without_spin_orbit_coupling_eV": 3.38, "spin_orbit_coupling_included": true, "bare_ionisation_energy_eV": 10.54, "bare_electron_affinity_eV": 6.09}, "film": {"formula": "ScAl3", "space_group": "Pm-3m", "lattice_lengths_A": [4.079, 4.079, 4.079], "face": "(111)", "cells_in_the_ending": 1, "outer_planes_before_relaxing": "ScAl₃, ScAl₃ at 2.4 Å", "on_the_relaxed_bare_face": "each element's outermost atom lies at a depth of 0.0 Å for Al and 0.2 Å for Sc", "note": "The lattice lengths are the unstrained crystal's, and the bare levels the strained film's.", "bare_work_function_eV": 4.37}, "fit": "2 cells of ScAl₃(111) on 2 of Ge₂ON₂(100), with [10-1] along [010], in 58.7 Å² and 120 atoms; the film is strained by +2.3% and −0.4% in the plane and −0.2% along its normal", "values": {"electron_barrier_eV": 1.21, "hole_barrier_eV": 3.25, "work_of_separation_J_per_m2": 3.2, "shortest_distance_across_A": 1.9, "interface_dipole_eV": -2.93}, "standard_errors": {}, "definitions": {"electron_barrier_eV": "The substrate's conduction edge less the Fermi level.", "hole_barrier_eV": "The Fermi level less the substrate's valence edge.", "work_of_separation_J_per_m2": "The energy to part the interface into two relaxed slabs, with the film still strained.", "shortest_distance_across_A": "The shortest distance between an atom of the substrate and one of the film.", "interface_dipole_eV": "How far joining raises the film's levels against the substrate's, from where a common vacuum level puts them."}, "search": ["the learned potential PET-MAD, with D3's dispersion, relaxed 32 placings, and has a work of separation of 3.19 J/m² for this one", "Ge₂ON₂ ends, before relaxing and in one cell of its face, in O, Ge₂N₂ at 1.8 Å, Ge₂N₂ at 2.9 Å (the cut goes through a plane of O₂, and leaves it partly filled, with O)", "ScAl₃ ends, before relaxing and in one cell of its face, in ScAl₃, ScAl₃ at 2.4 Å"], "other_endings": [], "bonding": "shortest distance across 1.90 Å (Al–O, the film's atom first); contacts within 1.17 times their covalent radii and 0.7 Å of both atoms' shortest: Al–O 6.8 per nm² at 1.90–1.96 Å, Sc–O 3.4 per nm² at 2.22–2.24 Å, Sc–N 1.7 per nm² at 2.63 Å, Al–Ge 1.7 per nm² at 2.64 Å, Sc–Ge 1.7 per nm² at 2.73 Å", "structure": {"cell_A": [[0.0, 5.747, 0.0], [-10.218, 0.0, 0.0], [0.0, 0.0, 43.2]], "symbols": "O Ge Ge N N N N Ge Ge O O Ge Ge N N N N Ge Ge O O Ge Ge N N N N Ge Ge O O Ge Ge N N N N Ge Ge O O Ge Ge N N N N Ge Ge O O Ge Ge N N N N Ge Ge O O Ge Ge N N N N Ge Ge O O Ge Ge N N N N Ge Ge O Sc Al Al Al Sc Al Al Al Sc Al Al Al Sc Al Al Al Sc Al Al Al Sc Al Al Al Sc Al Al Al Sc Al Al Al Sc Al Al Al Sc Al Al Al", "substrate_atoms": 80, "positions_from_the_learned_potential_A": [[-4.67, 4.37, 6.93], [-5.03, 4.79, 8.47], [-2.57, 0.79, 9.07], [-1.72, 5.01, 9.02], [-4.32, 0.76, 9.01], [-4.34, 3.69, 9.86], [-1.73, 2.19, 9.72], [-2.55, 3.78, 10.1], [-5.05, 2.04, 10.1], [-4.71, 1.45, 11.72], [-2.1, 4.27, 11.72], [-5.09, 1.98, 13.35], [-2.54, 3.77, 13.35], [-1.78, 2.13, 13.64], [-4.33, 3.62, 13.64], [-4.33, 0.75, 14.47], [-1.78, 5.0, 14.47], [-2.54, 0.89, 14.76], [-5.09, 4.85, 14.76], [-4.65, 4.33, 16.38], [-2.09, 1.42, 16.38], [-5.09, 4.85, 18.0], [-2.54, 0.89, 18.0], [-1.78, 5.0, 18.29], [-4.33, 0.75, 18.29], [-4.33, 3.62, 19.12], [-1.78, 2.13, 19.12], [-2.54, 3.77, 19.41], [-5.09, 1.98, 19.41], [-4.73, 1.47, 21.07], [-2.12, 4.34, 21.01], [-5.07, 2.04, 22.69], [-2.6, 3.83, 22.61], [-1.79, 2.21, 22.94], [-4.38, 3.72, 22.94], [-4.32, 0.81, 23.86], [-1.76, 5.03, 23.68], [-2.51, 0.89, 23.95], [-5.07, 4.84, 24.35], [-1.82, 1.16, 25.68], [-9.78, 4.37, 6.93], [-10.14, 4.79, 8.47], [-7.68, 0.79, 9.07], [-6.83, 5.01, 9.02], [-9.43, 0.76, 9.01], [-9.45, 3.69, 9.86], [-6.83, 2.19, 9.72], [-7.66, 3.78, 10.1], [-10.16, 2.04, 10.1], [-9.81, 1.45, 11.72], [-7.2, 4.27, 11.72], [-10.2, 1.98, 13.35], [-7.65, 3.77, 13.35], [-6.89, 2.13, 13.64], [-9.44, 3.62, 13.64], [-9.44, 0.75, 14.47], [-6.89, 5.0, 14.47], [-7.65, 0.89, 14.76], [-10.2, 4.85, 14.76], [-9.76, 4.33, 16.38], [-7.2, 1.42, 16.38], [-10.2, 4.85, 18.0], [-7.65, 0.89, 18.0], [-6.89, 5.0, 18.29], [-9.44, 0.75, 18.29], [-9.44, 3.62, 19.12], [-6.89, 2.13, 19.12], [-7.65, 3.77, 19.41], [-10.2, 1.98, 19.41], [-9.76, 1.47, 21.05], [-7.22, 4.3, 21.03], [-0.01, 2.07, 22.62], [-7.65, 3.84, 22.65], [-6.86, 2.24, 23.09], [-9.44, 3.7, 22.95], [-9.54, 0.85, 23.85], [-6.88, 5.09, 23.75], [-7.72, 0.91, 23.94], [-10.21, 4.81, 24.23], [-7.78, 1.14, 25.81], [-8.26, 4.04, 36.19], [-5.72, 2.59, 36.27], [-8.21, 1.17, 36.26], [-5.71, 5.5, 36.27], [-4.83, 4.04, 33.82], [-7.38, 5.49, 33.88], [-4.85, 1.17, 33.88], [-7.38, 2.6, 33.88], [-6.53, 1.17, 31.51], [-9.08, 2.61, 31.52], [-6.53, 4.04, 31.51], [-9.09, 5.48, 31.51], [-8.24, 4.04, 29.12], [-5.68, 2.6, 29.21], [-8.27, 1.17, 29.1], [-5.69, 5.5, 29.22], [-4.74, 4.05, 26.99], [-7.18, 5.42, 26.85], [-4.8, 1.18, 26.88], [-7.18, 2.63, 26.83], [-3.15, 1.17, 36.19], [-0.61, 5.46, 36.27], [-3.1, 4.04, 36.26], [-0.61, 2.62, 36.27], [-9.94, 1.17, 33.82], [-2.27, 2.61, 33.88], [-9.96, 4.04, 33.88], [-2.27, 5.47, 33.88], [-1.42, 4.04, 31.51], [-3.97, 5.48, 31.52], [-1.42, 1.17, 31.51], [-3.98, 2.61, 31.51], [-3.13, 1.16, 29.22], [-0.57, 5.48, 29.04], [-3.11, 4.04, 29.26], [-0.57, 2.56, 29.08], [-9.91, 1.14, 26.47], [-2.26, 2.66, 26.81], [-10.01, 4.02, 26.72], [-2.28, 5.41, 26.86]], "relaxed_positions_A": [[-4.67, 4.37, 6.93], [-5.03, 4.79, 8.47], [-2.57, 0.79, 9.07], [-1.72, 5.01, 9.02], [-4.32, 0.76, 9.01], [-4.34, 3.69, 9.86], [-1.73, 2.19, 9.72], [-2.55, 3.78, 10.1], [-5.05, 2.04, 10.1], [-4.71, 1.45, 11.72], [-2.1, 4.27, 11.72], [-5.09, 1.98, 13.35], [-2.54, 3.77, 13.35], [-1.78, 2.13, 13.64], [-4.33, 3.62, 13.64], [-4.33, 0.75, 14.47], [-1.78, 5.0, 14.47], [-2.54, 0.89, 14.76], [-5.09, 4.85, 14.76], [-4.65, 4.33, 16.38], [-2.09, 1.42, 16.38], [-5.09, 4.85, 18.0], [-2.54, 0.89, 18.0], [-1.78, 5.0, 18.29], [-4.33, 0.75, 18.29], [-4.33, 3.62, 19.12], [-1.78, 2.13, 19.12], [-2.54, 3.77, 19.41], [-5.09, 1.98, 19.41], [-4.7, 1.46, 21.05], [-2.09, 4.31, 21.01], [-5.06, 2.03, 22.69], [-2.6, 3.83, 22.62], [-1.78, 2.21, 22.94], [-4.38, 3.71, 22.92], [-4.31, 0.79, 23.83], [-1.75, 5.04, 23.67], [-2.51, 0.89, 23.94], [-5.05, 4.81, 24.38], [-1.79, 1.15, 25.67], [-9.78, 4.37, 6.93], [-10.14, 4.79, 8.47], [-7.68, 0.79, 9.07], [-6.83, 5.01, 9.02], [-9.43, 0.76, 9.01], [-9.45, 3.69, 9.86], [-6.83, 2.19, 9.72], [-7.66, 3.78, 10.1], [-10.16, 2.04, 10.1], [-9.81, 1.45, 11.72], [-7.2, 4.27, 11.72], [-10.2, 1.98, 13.35], [-7.65, 3.77, 13.35], [-6.89, 2.13, 13.64], [-9.44, 3.62, 13.64], [-9.44, 0.75, 14.47], [-6.89, 5.0, 14.47], [-7.65, 0.89, 14.76], [-10.2, 4.85, 14.76], [-9.76, 4.33, 16.38], [-7.2, 1.42, 16.38], [-10.2, 4.85, 18.0], [-7.65, 0.89, 18.0], [-6.89, 5.0, 18.29], [-9.44, 0.75, 18.29], [-9.44, 3.62, 19.12], [-6.89, 2.13, 19.12], [-7.65, 3.77, 19.41], [-10.2, 1.98, 19.41], [-9.75, 1.47, 21.04], [-7.2, 4.3, 21.02], [0.0, 2.06, 22.63], [-7.63, 3.84, 22.66], [-6.85, 2.22, 23.05], [-9.43, 3.69, 22.94], [-9.54, 0.85, 23.85], [-6.88, 5.08, 23.76], [-7.71, 0.91, 23.92], [-10.2, 4.81, 24.24], [-7.78, 1.17, 25.79], [-8.24, 4.06, 36.21], [-5.7, 2.6, 36.29], [-8.19, 1.18, 36.28], [-5.7, 5.51, 36.29], [-4.81, 4.05, 33.84], [-7.36, 5.5, 33.9], [-4.83, 1.18, 33.9], [-7.36, 2.61, 33.9], [-6.51, 1.18, 31.53], [-9.06, 2.62, 31.53], [-6.51, 4.05, 31.52], [-9.07, 5.49, 31.53], [-8.22, 4.06, 29.11], [-5.67, 2.6, 29.23], [-8.25, 1.19, 29.12], [-5.66, 5.5, 29.25], [-4.75, 4.07, 27.0], [-7.16, 5.46, 26.84], [-4.78, 1.22, 26.88], [-7.15, 2.66, 26.79], [-3.13, 1.18, 36.21], [-0.59, 5.47, 36.29], [-3.08, 4.06, 36.28], [-0.59, 2.63, 36.29], [-9.92, 1.18, 33.84], [-2.25, 2.63, 33.9], [-9.94, 4.05, 33.9], [-2.25, 5.48, 33.9], [-1.4, 4.05, 31.53], [-3.96, 5.49, 31.53], [-1.4, 1.18, 31.52], [-3.96, 2.62, 31.53], [-3.12, 1.18, 29.21], [-0.56, 5.49, 29.05], [-3.1, 4.05, 29.26], [-0.56, 2.58, 29.08], [-9.9, 1.16, 26.43], [-2.27, 2.67, 26.79], [-10.01, 4.03, 26.76], [-2.29, 5.42, 26.85]], "largest_force_eV_per_A": 0.059}, "notes_on_the_results": {"warnings": ["Alone, the slab of Ge₂ON₂ has states deep in its gap, as a face that isn't fully reconstructed does. Its bare levels, the dipole and the work may therefore be far from a real surface's, and so may the line-up where the crystals hardly bond."]}, "run_times": ["structure search with the learned potential PET-MAD and D3 (120 atoms): 346 s on 16 vCPUs (AMD EPYC).", "r²SCAN+rVV10 potentials and edges of a bulk crystal in our DFT code (10 atoms): 5 s on 16 vCPUs (AMD EPYC).", "HSE06 band edges of a bulk crystal in our DFT code (10 atoms): 33 s on 16 vCPUs (AMD EPYC).", "r²SCAN+rVV10 relaxation of a slab in our DFT code, 3 runs (40 to 120 atoms): 59 to 175 s each on 16 vCPUs (AMD EPYC).", "r²SCAN+rVV10 single point of a slab in our DFT code, 3 runs (40 to 120 atoms): 24 to 250 s each on 16 vCPUs (AMD EPYC, Intel Xeon)."]}